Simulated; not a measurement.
{"material": "amorphous Si₇₆Ta₁₉Ti₅ oxide", "family": "silicate, aluminate and oxynitride glasses", "design": {"Al": 0, "Mg": 0, "Sr": 0, "La": 0, "Y": 0, "Sc": 0, "Ta": 19, "Ti": 5, "nitrogen": 0}, "nominal_atomic_percent": {"Si": 24.56, "Ta": 6.14, "Ti": 1.62, "O": 67.69}, "method": "One small cell of this glass, which a learned potential quenched from the melt. r²SCAN in the DFT code relaxed the atoms without spin, in a cell whose volume the potential had set, and HSE06 was run on the result. A gap lies between a cell's highest filled and lowest empty levels at Γ, so tail and defect states count. The formation energy is from the elements' crystals and O₂ and N₂ molecules, with no correction. The quench is many orders of magnitude faster than any real melt's, and the glass has no hydrogen or pores, so a deposited film may be denser or lighter. This composition may crystallise or unmix when it is really melted.", "check_against_measurements": "None of these values has been checked against measurements.", "atoms_in_the_cell": {"O": 54, "Si": 20, "Ta": 4, "Ti": 2}, "shows_crystalline_order": false, "formation_energy_ev_per_atom": -2.931, "r2scan_gap_ev": 4.324, "hse06_gap_ev": 5.556, "relaxation": {"converged": true, "steps": 7, "energy_change_ev": -0.199, "largest_force_left_ev_per_angstrom": 0.058}, "structure_from_the_learned_potential": {"cubic_cell_side_angstrom": 10.778, "positions_angstrom": {"O": [[5.673, 2.609, 10.29], [5.959, 1.097, 8.297], [1.926, 4.7, 1.522], [0.575, 0.869, 8.904], [10.727, 0.661, 0.689], [9.417, 0.211, 3.183], [3.527, 3.147, 5.262], [2.517, 8.715, 5.971], [10.114, 4.363, 1.621], [2.559, 6.123, 5.917], [4.061, 10.034, 8.533], [9.664, 2.505, 9.923], [2.499, 7.526, 3.6], [6.047, 9.193, 10.172], [9.531, 7.515, 9.239], [2.456, 3.989, 7.484], [3.781, 8.482, 10.684], [4.718, 7.597, 4.898], [5.643, 9.736, 3.426], [9.027, 10.324, 9.098], [0.301, 10.104, 6.639], [3.618, 1.356, 7.031], [0.73, 9.053, 2.052], [6.706, 7.444, 3.088], [9.444, 2.938, 4.679], [0.309, 6.558, 2.548], [0.312, 8.489, 4.541], [8.782, 9.323, 0.71], [5.64, 10.242, 6.442], [0.929, 6.19, 8.07], [8.017, 4.257, 0.03], [4.192, 0.416, 0.051], [8.242, 2.656, 2.165], [5.251, 6.144, 1.323], [9.844, 2.26, 7.133], [1.795, 2.361, 2.72], [5.081, 6.304, 9.031], [1.444, 2.63, 0.002], [7.684, 5.255, 2.313], [8.346, 10.674, 6.572], [0.279, 4.581, 6.128], [3.79, 2.805, 1.183], [7.155, 8.593, 5.317], [4.996, 3.428, 7.704], [0.377, 6.081, 10.669], [1.791, 10.736, 4.512], [7.31, 8.683, 7.974], [7.242, 7.186, 0.365], [4.167, 1.021, 3.862], [7.508, 3.257, 8.497], [1.071, 2.192, 5.541], [5.808, 1.179, 1.84], [9.577, 4.912, 8.801], [6.846, 1.215, 4.206]], "Si": [[5.622, 0.576, 3.349], [7.148, 9.566, 6.613], [0.974, 7.896, 3.157], [3.644, 3.032, 6.88], [4.893, 1.767, 0.649], [0.498, 5.46, 1.383], [2.23, 3.125, 1.33], [3.111, 7.447, 5.123], [0.243, 1.677, 10.257], [8.716, 3.723, 9.46], [6.789, 6.48, 1.83], [4.493, 9.822, 10.071], [1.215, 9.535, 5.433], [4.776, 0.294, 7.518], [6.027, 2.666, 8.708], [1.575, 5.247, 6.891], [5.998, 8.358, 4.209], [8.526, 4.103, 1.548], [10.509, 6.189, 9.181], [10.53, 3.06, 5.88]], "Ta": [[9.92, 0.413, 7.643], [2.48, 1.738, 4.342], [8.172, 8.753, 9.736], [5.261, 7.231, 10.505]], "Ti": [[10.077, 10.138, 1.705], [8.524, 1.713, 3.672]]}}, "structure_relaxed_by_dft": {"cubic_cell_side_angstrom": 10.778, "positions_angstrom": {"O": [[5.701, 2.644, 10.327], [5.942, 1.129, 8.312], [1.954, 4.693, 1.494], [0.573, 0.851, 8.918], [10.681, 0.677, 0.701], [9.41, 0.235, 3.187], [3.514, 3.175, 5.298], [2.527, 8.677, 5.955], [10.162, 4.315, 1.64], [2.5, 6.093, 5.87], [4.102, 10.012, 8.474], [9.702, 2.546, 9.928], [2.498, 7.523, 3.569], [6.038, 9.178, 10.199], [9.503, 7.503, 9.259], [2.446, 4.008, 7.512], [3.729, 8.511, 10.632], [4.708, 7.549, 4.887], [5.56, 9.72, 3.447], [9.028, 10.301, 9.099], [0.342, 10.082, 6.639], [3.628, 1.388, 7.023], [0.707, 9.043, 2.02], [6.699, 7.483, 3.056], [9.39, 2.926, 4.712], [0.324, 6.546, 2.532], [0.332, 8.508, 4.514], [8.769, 9.347, 0.71], [5.651, 10.304, 6.403], [0.918, 6.21, 8.071], [8.055, 4.309, 0.041], [4.204, 0.445, 10.743], [8.212, 2.681, 2.153], [5.302, 6.064, 1.343], [9.829, 2.202, 7.134], [1.803, 2.384, 2.757], [5.092, 6.313, 9.135], [1.469, 2.584, 0.03], [7.79, 5.318, 2.338], [8.374, 10.635, 6.572], [0.234, 4.555, 6.179], [3.808, 2.768, 1.22], [7.128, 8.591, 5.316], [4.979, 3.47, 7.761], [0.353, 6.045, 10.663], [1.846, 10.737, 4.531], [7.29, 8.737, 7.982], [7.23, 7.199, 0.355], [4.195, 1.099, 3.802], [7.512, 3.261, 8.517], [1.031, 2.2, 5.5], [5.832, 1.105, 1.801], [9.572, 4.919, 8.773], [6.857, 1.171, 4.183]], "Si": [[5.626, 0.554, 3.328], [7.13, 9.58, 6.596], [0.975, 7.9, 3.129], [3.646, 3.069, 6.912], [4.91, 1.746, 0.639], [0.515, 5.439, 1.376], [2.248, 3.106, 1.349], [3.1, 7.412, 5.093], [0.248, 1.67, 10.263], [8.726, 3.74, 9.466], [6.815, 6.482, 1.824], [4.489, 9.812, 10.025], [1.25, 9.523, 5.417], [4.785, 0.325, 7.503], [6.024, 2.689, 8.738], [1.543, 5.241, 6.897], [5.974, 8.343, 4.206], [8.56, 4.13, 1.56], [10.493, 6.188, 9.178], [10.496, 3.038, 5.888]], "Ta": [[9.949, 0.365, 7.629], [2.513, 1.754, 4.373], [8.143, 8.749, 9.747], [5.204, 7.234, 10.585]], "Ti": [[10.053, 10.148, 1.707], [8.504, 1.727, 3.654]]}}, "run_times": ["a learned potential's quench at 7 K/ps in LAMMPS, 4 melts to a run, 4 runs (399 to 400 atoms): 2,515 to 4,075 s each on 4 vCPUs (AMD EPYC, Intel Xeon).", "a learned potential's quench of 6 small cells in LAMMPS (80 atoms): 189 s on 4 vCPUs (AMD EPYC).", "r²SCAN relaxation, 6 runs (77 to 81 atoms): 26 to 129 s each on 16 vCPUs (AMD EPYC, Intel Xeon).", "r²SCAN single point, 6 runs (77 to 81 atoms): 8 to 14 s each on 16 vCPUs (Intel Xeon).", "HSE06 single point, 6 runs (77 to 81 atoms): 19 to 45 s each on 16 vCPUs (Intel Xeon)."]}